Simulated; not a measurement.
{"subject": "Diffusion of Th along the Σ11 (113)[1-10] symmetric tilt boundary of Ir (fcc)", "series": ["Solutes and the host's own atoms diffusing along the Σ11 (113)[1-10] symmetric tilt boundary of Ir (fcc), in which the moving element changes", "Diffusion of Th along grain boundaries of Ir (fcc), in which the boundary changes", "Diffusion of Th along the Σ11 (113)[1-10] symmetric tilt boundary of metals, in which the host changes"], "method": "Plane-wave PAW r²SCAN, at a cutoff of 570 eV, with no spin–orbit coupling, zero-point energy, tunnelling or entropy. The periodic cell has 154 sites and one defect, 9.0 Å from its images. Its size is fixed, as are the atoms at its second boundary, 12.9 Å away. The perfect crystal's cell has 108 sites, and meshes that are about as dense. A learned potential proposed the defect's forms and the hops between them, some of several atoms at once, within about 4.5 Å of the boundary. An optimiser of ours then relaxed on r²SCAN's forces the forms that might be lowest, and the forms and saddles of the lowest routes, aiming at 0.03 eV/Å, on 4 k-points and with a Gaussian smearing of 0.25 eV. Those runs had no spin. It passed by those of the host's hops that the potential, corrected by the case's DFT results, put about 0.3 eV or more under their route's top. Hops in which atoms pass from site to site in a ring round the cell were left out. Each relaxed hop was traced from end to end, in steps that move no atom by more than about 1 Å, so a short one may have no points but its ends and its top. No frequencies were calculated. Each energy is a single point on 28 k-points, with a search for lower electronic states, extrapolated from a smearing of 0.15 eV. There the program solves a few k-points and interpolates to the rest, and the search's trials take a coarser mesh. The other methods are such single points on r²SCAN's deciding structures, on 28 k-points, scaled to their own volume of Ir: PBEsol (330 eV, lengths × 0.9959) and RPBE (330 eV, lengths × 1.011). Lengths, charges and moments are r²SCAN's. A route is a chain of hops that carries Th on without end, at least partly along the named direction, and its migration barrier is its highest point over that defect's lowest form. A guest and its vacancy or extra atom travel together, within about half the cell's width, so routes on which they part are left out. Each activation energy counts from the lowest state in its own cell, so where the boundary binds the mover it can have a higher one than the crystal and still carry more. An activation energy adds the cost of forming that defect from the lowest state of Th in the same cell, with the host's atoms taken from or given to the perfect crystal.", "known_errors": "In random cases without a gap, a second search, twice as hard and on another potential, changed the easiest direction's value by 0.03 eV on average (2% of the mean value), and by over 0.1 eV in 4 of 32, and the other direction's by 0.02 eV on average (1% of the mean value), and by over 0.1 eV in 3 of 32. In tests, mostly of metals' grain boundaries, a new search in a cell of about twice the area changed the easiest direction's value by 0.15 eV on average (8% of the mean value), and by over 0.1 eV in 7 of 12, and the other direction's by 0.13 eV on average (6% of the mean value), and by over 0.1 eV in 3 of 11. One ordered boundary or interface at 0 K isn't a real one, which is more disordered and has many routes.", "lab_check": "This sort missed its lab check, of activation energies in metals. Differences between guests in one metal were off by 0.41 eV, or 148% of their measured size. Differences between metals' self-diffusion were off by 0.50 eV, or 54% of their measured size. Most guests' measurements are of the triple product, which includes segregation, and were compared with the route's top over the guest in the perfect crystal. The median of three of our higher-energy boundaries stood for a polycrystal. Each was taken in its easiest direction, though a real polycrystal needs the harder ones too.", "clean_boundary": {"method": "r²SCAN", "crystal": "fcc", "sigma": 11, "disorientation_deg": 50.48, "energy_J_m2": 0.605, "excess_volume_A": 0.13, "work_of_separation_J_m2": 5.66, "roomiest_hole_radius_A": 2.08, "roomiest_hole_radius_in_the_bulk_A": 1.92, "repeat_in_coincidence_cells": 1, "found_by": "A search of 2,755 trials on interatomic potentials, ranked by the learned PET-MAD, varied the grains' slide, the boundary's number of atoms and its repeat, at the crystal's composition. r²SCAN relaxed the lowest candidates, and this is the lowest of those that ended soundly, or the simplest that ties with it."}, "in_the_perfect_crystal": [{"defect": "Th on a site", "searched": {"PET-MAD": {"starts": 5, "forms": 1}, "r²SCAN": {"forms": 1}}, "forms": [{"form": "A", "Th": {"neighbours_A": {"Ir": [2.81, 2.81, 2.81, 2.81, 2.81, 2.81, 2.81, 2.81, 2.81, 2.81, 2.81, 2.81]}, "next_atom_beyond_those_A": 3.84, "Voronoi_volume_A3": 15.7, "from_the_nearest_Ir_site_A": 0.0, "Bader_charge_e": 1.69}, "over_the_lowest_form_eV": {"r²SCAN": 0.0}}], "lowest_form_over_the_lowest_state_of_Th_here_eV": {"r²SCAN": 0.0, "PBEsol": 0.0, "RPBE": 0.0}}, {"defect": "Th in place of Ir, with one Ir vacancy", "searched": {"PET-MAD": {"starts": 20, "forms": 4, "paths": 8}, "r²SCAN": {"forms": 2, "paths": 2}}, "forms": [{"form": "A", "Th": {"neighbours_A": {"Ir": [2.68, 2.68, 2.69, 2.69, 2.84, 2.85, 3.01, 3.01, 3.01, 3.01, 3.19, 3.48, 3.48]}, "next_atom_beyond_those_A": 3.87, "Voronoi_volume_A3": 18.1, "from_the_nearest_Ir_site_A": 0.49, "Bader_charge_e": 1.76}, "emptiest_Ir_site_before_it_was_emptied": {"neighbours_A": {"Ir": [2.72, 2.72, 2.72, 2.72, 2.72, 2.72, 2.72, 2.72, 2.72, 2.72, 2.72, 2.72]}, "next_atom_beyond_those_A": 3.84, "Voronoi_volume_A3": 14.2}, "nearest_atom_to_that_site_now_A": 2.23, "Th_to_that_A": 2.23, "over_the_lowest_form_eV": {"r²SCAN": 0.0}}, {"form": "B", "Th": {"neighbours_A": {"Ir": [2.81, 2.81, 2.81, 2.81, 2.81, 2.82, 2.82, 2.82, 2.82, 2.82, 2.83, 2.83]}, "next_atom_beyond_those_A": 3.82, "Voronoi_volume_A3": 15.8, "from_the_nearest_Ir_site_A": 0.03, "Bader_charge_e": 1.68}, "emptiest_Ir_site_before_it_was_emptied": {"neighbours_A": {"Ir": [2.72, 2.72, 2.72, 2.72, 2.72, 2.72, 2.72, 2.72, 2.72, 2.72, 2.72, 2.72]}, "next_atom_beyond_those_A": 3.84, "Voronoi_volume_A3": 14.2}, "nearest_atom_to_that_site_now_A": 2.6, "Th_to_that_A": 4.68, "over_the_lowest_form_eV": {"r²SCAN": 1.18}}], "lowest_form_over_the_lowest_state_of_Th_here_eV": {"r²SCAN": 0.45, "PBEsol": 0.73, "RPBE": 0.51}, "main_hops": [{"hop": 1, "between_forms": ["A", "A"], "atoms_that_move_A": [["Th", 1.74]], "Th_at_the_top": {"neighbours_A": {"Ir": [2.58, 2.58, 2.58, 2.58]}, "next_atom_beyond_those_A": 3.07, "Voronoi_volume_A3": 19.2, "Bader_charge_e": 1.76}, "top_over_its_two_ends_eV": {"r²SCAN": [0.26, 0.26]}, "top_over_the_lowest_form_eV": {"r²SCAN": 0.26}}, {"hop": 2, "between_forms": ["A", "B"], "atoms_that_move_A": [["Ir", 2.57]], "Ir_at_the_top": {"neighbours_A": {"Ir": [2.47, 2.48, 2.52, 2.53, 2.87, 2.9, 2.99, 3.06], "Th": [3.1]}, "next_atom_beyond_those_A": 3.52, "Voronoi_volume_A3": 17.7, "Bader_charge_e": -0.05}, "top_over_its_two_ends_eV": {"r²SCAN": [2.54, 1.36]}, "top_over_the_lowest_form_eV": {"r²SCAN": 2.54}}], "lowest_route_in_any_direction": {"hops_in_a_repeat": 7, "repeat_A": 2.72, "highest_hop": 2, "migration_barrier_eV": {"r²SCAN": 2.54, "PBEsol": 2.65, "RPBE": 2.35}}}, {"defect": "Th as an interstitial, or on a site beside an interstitial Ir atom", "not_calculated": "The learned potential put this defect's forms, and any routes that it found, over 1 eV above another's."}], "at_the_boundary": [{"defect": "Th on a site", "searched": {"PET-MAD": {"starts": 20, "forms": 4}, "r²SCAN": {"forms": 1}}, "forms": [{"form": "A", "Th": {"height_A": 0.0, "neighbours_A": {"Ir": [2.79, 2.79, 2.84, 2.84, 2.84, 2.84, 2.84, 2.84, 2.94, 2.94, 2.94, 2.94]}, "next_atom_beyond_those_A": 3.76, "Voronoi_volume_A3": 16.8, "from_the_nearest_Ir_site_A": 0.16, "Bader_charge_e": 1.75}, "over_the_lowest_form_eV": {"r²SCAN": 0.0}}], "lowest_form_over_the_lowest_state_of_Th_here_eV": {"r²SCAN": 1.76, "PBEsol": 1.43, "RPBE": 1.5}}, {"defect": "Th in place of Ir, with one Ir vacancy", "searched": {"PET-MAD": {"starts": 103, "forms": 81, "paths": 359}, "r²SCAN": {"forms": 12, "paths": 10, "further_tops_looked_at": 2}}, "forms": [{"form": "A", "Th": {"height_A": 0.01, "neighbours_A": {"Ir": [2.68, 2.77, 2.77, 3.04, 3.04, 3.04, 3.04, 3.3, 3.3, 3.31, 3.31]}, "next_atom_beyond_those_A": 3.42, "Voronoi_volume_A3": 20.4, "from_the_nearest_Ir_site_A": 1.29, "Bader_charge_e": 1.96}, "emptiest_Ir_site_before_it_was_emptied": {"height_A": 1.29, "neighbours_A": {"Ir": [2.58, 2.67, 2.67, 2.67, 2.67, 2.68, 2.72, 2.72, 2.76, 2.76, 2.8]}, "next_atom_beyond_those_A": 3.75, "Voronoi_volume_A3": 14.6}, "nearest_atom_to_that_site_now_A": 1.3, "Th_to_that_A": 1.3, "over_the_lowest_form_eV": {"r²SCAN": 0.0}}, {"form": "B", "Th": {"height_A": 0.3, "neighbours_A": {"Ir": [2.54, 2.69, 2.69, 2.95, 2.95, 3.05, 3.05]}, "next_atom_beyond_those_A": 3.27, "Voronoi_volume_A3": 20.0, "from_the_nearest_Ir_site_A": 0.92, "Bader_charge_e": 1.86}, "emptiest_Ir_site_before_it_was_emptied": {"height_A": 1.29, "neighbours_A": {"Ir": [2.58, 2.67, 2.67, 2.67, 2.67, 2.68, 2.72, 2.72, 2.76, 2.76, 2.8]}, "next_atom_beyond_those_A": 3.75, "Voronoi_volume_A3": 14.6}, "nearest_atom_to_that_site_now_A": 1.89, "Th_to_that_A": 1.89, "over_the_lowest_form_eV": {"r²SCAN": 1.91}}, {"form": "C", "Th": {"height_A": 0.0, "neighbours_A": {"Ir": [2.72, 2.72, 2.79, 2.8, 2.8, 2.8, 3.03, 3.03, 3.16, 3.17, 3.25, 3.41, 3.41]}, "next_atom_beyond_those_A": 4.01, "Voronoi_volume_A3": 19.2, "from_the_nearest_Ir_site_A": 0.53, "Bader_charge_e": 1.81}, "emptiest_Ir_site_before_it_was_emptied": {"height_A": 0.0, "neighbours_A": {"Ir": [2.72, 2.72, 2.74, 2.74, 2.74, 2.74, 2.76, 2.76, 2.76, 2.76, 2.8, 2.8]}, "next_atom_beyond_those_A": 3.9, "Voronoi_volume_A3": 15.0}, "nearest_atom_to_that_site_now_A": 2.22, "Th_to_that_A": 2.22, "over_the_lowest_form_eV": {"r²SCAN": 2.36}}, {"form": "D", "Th": {"height_A": 0.02, "neighbours_A": {"Ir": [2.78, 2.78, 2.82, 2.83, 2.83, 2.84, 2.84, 2.85, 2.93, 2.94, 2.94, 2.95]}, "next_atom_beyond_those_A": 3.72, "Voronoi_volume_A3": 16.8, "from_the_nearest_Ir_site_A": 0.17, "Bader_charge_e": 1.74}, "emptiest_Ir_site_before_it_was_emptied": {"height_A": 1.29, "neighbours_A": {"Ir": [2.58, 2.67, 2.67, 2.67, 2.67, 2.68, 2.72, 2.72, 2.76, 2.76, 2.8]}, "next_atom_beyond_those_A": 3.75, "Voronoi_volume_A3": 14.6}, "nearest_atom_to_that_site_now_A": 2.51, "Th_to_that_A": 3.79, "over_the_lowest_form_eV": {"r²SCAN": 3.32}}, {"form": "E", "Th": {"height_A": 1.09, "neighbours_A": {"Ir": [2.59, 2.82, 2.83, 2.84, 2.86, 2.87, 2.87, 2.87, 2.88, 2.88, 2.89]}, "next_atom_beyond_those_A": 3.59, "Voronoi_volume_A3": 16.8, "from_the_nearest_Ir_site_A": 0.2, "Bader_charge_e": 1.7}, "emptiest_Ir_site_before_it_was_emptied": {"height_A": 1.29, "neighbours_A": {"Ir": [2.58, 2.67, 2.67, 2.67, 2.67, 2.68, 2.72, 2.72, 2.76, 2.76, 2.8]}, "next_atom_beyond_those_A": 3.75, "Voronoi_volume_A3": 14.6}, "nearest_atom_to_that_site_now_A": 2.56, "Th_to_that_A": 4.67, "over_the_lowest_form_eV": {"r²SCAN": 3.51}}, {"form": "F", "Th": {"height_A": 1.1, "neighbours_A": {"Ir": [2.6, 2.82, 2.82, 2.83, 2.83, 2.83, 2.83, 2.85, 2.86, 2.87, 2.89]}, "next_atom_beyond_those_A": 3.62, "Voronoi_volume_A3": 16.6, "from_the_nearest_Ir_site_A": 0.19, "Bader_charge_e": 1.69}, "emptiest_Ir_site_before_it_was_emptied": {"height_A": 1.29, "neighbours_A": {"Ir": [2.58, 2.67, 2.67, 2.67, 2.67, 2.68, 2.72, 2.72, 2.76, 2.76, 2.8]}, "next_atom_beyond_those_A": 3.75, "Voronoi_volume_A3": 14.6}, "nearest_atom_to_that_site_now_A": 2.52, "Th_to_that_A": 3.62, "over_the_lowest_form_eV": {"r²SCAN": 3.6}}], "lowest_form_over_the_lowest_state_of_Th_here_eV": {"r²SCAN": 0.0, "PBEsol": 0.0, "RPBE": 0.0}, "main_hops": [{"hop": 1, "between_forms": ["B", "E"], "atoms_that_move_A": [["Ir", 2.61], ["Th", 1.76]], "Th_at_the_top": {"height_A": 0.88, "neighbours_A": {"Ir": [2.5, 2.73, 2.75, 2.86, 2.87, 2.96, 3.02, 3.06, 3.1, 3.12, 3.19]}, "next_atom_beyond_those_A": 3.47, "Voronoi_volume_A3": 18.2, "Bader_charge_e": 1.81}, "top_over_its_two_ends_eV": {"r²SCAN": [2.33, 0.72]}, "top_over_the_lowest_form_eV": {"r²SCAN": 4.23}}, {"hop": 2, "between_forms": ["A", "F"], "atoms_that_move_A": [["Ir", 2.72], ["Th", 1.11]], "Th_at_the_top": {"height_A": 0.99, "neighbours_A": {"Ir": [2.52, 2.74, 2.81, 2.82, 2.83, 2.9, 2.9, 2.9, 2.91, 2.93, 3.01]}, "next_atom_beyond_those_A": 3.41, "Voronoi_volume_A3": 16.7, "Bader_charge_e": 1.69}, "top_over_its_two_ends_eV": {"r²SCAN": [4.42, 0.82]}, "top_over_the_lowest_form_eV": {"r²SCAN": 4.42}}, {"hop": 3, "between_forms": ["D", "C"], "atoms_that_move_A": [["Ir", 2.8]], "Ir_at_the_top": {"height_A": 0.61, "neighbours_A": {"Ir": [2.38, 2.46, 2.57, 2.75, 2.81], "Th": [2.97]}, "next_atom_beyond_those_A": 3.19, "Voronoi_volume_A3": 18.7, "Bader_charge_e": -0.07}, "top_over_its_two_ends_eV": {"r²SCAN": [1.55, 2.51]}, "top_over_the_lowest_form_eV": {"r²SCAN": 4.87}}], "lowest_route_along_[1-10]": {"hops_in_a_repeat": 5, "repeat_A": {"[1-10]": 2.72, "[33-2]": 0.0}, "highest_hop": 2, "migration_barrier_eV": {"r²SCAN": 4.42, "PBEsol": 4.34, "RPBE": 4.02}}, "lowest_route_along_[33-2]": {"hops_in_a_repeat": 11, "repeat_A": {"[1-10]": 1.36, "[33-2]": 4.51}, "highest_hop": 3, "migration_barrier_eV": {"r²SCAN": 4.87, "PBEsol": 4.86, "RPBE": 4.43}}}, {"defect": "Th as an interstitial, or on a site beside an interstitial Ir atom", "not_calculated": "The learned potential put this defect's forms, and any routes that it found, over 1 eV above another's."}], "result": {"in the perfect crystal": {"carried_in_r²SCAN_by": "Th in place of Ir, with one Ir vacancy", "activation_energy_eV": {"r²SCAN": 3.0, "PBEsol": 3.38, "RPBE": 2.86}}, "along [1-10]": {"carried_in_r²SCAN_by": "Th in place of Ir, with one Ir vacancy", "activation_energy_eV": {"r²SCAN": 4.42, "PBEsol": 4.34, "RPBE": 4.02}}, "along [33-2]": {"carried_in_r²SCAN_by": "Th in place of Ir, with one Ir vacancy", "activation_energy_eV": {"r²SCAN": 4.87, "PBEsol": 4.86, "RPBE": 4.43}}, "segregation_energy_eV_negative_if_bound": {"r²SCAN": -2.93, "PBEsol": -2.6, "RPBE": -2.58}, "easiest_top_over_the_lowest_state_in_the_perfect_crystal_eV": {"r²SCAN": 1.48, "PBEsol": 1.74, "RPBE": 1.44}, "easiest_direction_less_the_perfect_crystal_eV": {"r²SCAN": 1.42, "PBEsol": 0.96, "RPBE": 1.16}, "agreement": "The methods agree on the sign. In r²SCAN, PBEsol and RPBE the activation energy is higher along the boundary. They span 0.46 eV, or 32% of the largest.", "with_the_segregation_energy_counted": {"about": "That difference plus the segregation energy is the change in the activation energy of the flux of Th, while it's dilute and in equilibrium with the perfect crystal. A strongly bound one soon fills its sites, and then gains less.", "easiest_direction_less_the_perfect_crystal_eV": {"r²SCAN": -1.51, "PBEsol": -1.64, "RPBE": -1.42}, "agreement": "The methods agree on the sign. In r²SCAN, PBEsol and RPBE that flux has a lower activation energy along the boundary. They span 0.22 eV, or 13% of the largest."}, "log10_rates": {"about": "The common logarithm of (kT/h) exp(−E/kT), per second, with that activation energy as E. The prefactor is assumed, and entropies and correlation are left out, so it may be off by a few powers of ten.", "at_100_C": {"easiest direction": {"r²SCAN": -46.8, "PBEsol": -45.7, "RPBE": -41.4, "spread": 5.4}, "perfect crystal": {"r²SCAN": -27.6, "PBEsol": -32.8, "RPBE": -25.7, "spread": 7.1}}, "at_400_C": {"easiest direction": {"r²SCAN": -19.9, "PBEsol": -19.3, "RPBE": -17.0, "spread": 2.9}, "perfect crystal": {"r²SCAN": -9.3, "PBEsol": -12.2, "RPBE": -8.3, "spread": 3.9}}}}, "structures": {"of": "Th in place of Ir, with one Ir vacancy, at the boundary, relaxed in r²SCAN", "cell_A": [[9.5158, -4.5086, 0.0], [0.0, 9.0173, 0.0], [0.0, 0.0, 25.7641]], "boundary_at_z_A": 12.88, "symbols": "Ir Ir Ir Ir Ir Ir Ir Ir Ir Ir Ir Ir Ir Ir Ir Ir Ir Ir Ir Ir Ir Ir Ir Ir Ir Ir Ir Ir Ir Ir Ir Ir Ir Ir Ir Ir Ir Ir Ir Ir Ir Ir Ir Ir Ir Ir Ir Ir Ir Ir Ir Ir Ir Ir Ir Ir Ir Ir Ir Ir Ir Ir Ir Ir Ir Ir Ir Ir Ir Ir Ir Ir Ir Ir Ir Ir Ir Ir Ir Ir Ir Ir Ir Ir Ir Ir Ir Ir Ir Ir Ir Ir Ir Ir Ir Ir Ir Ir Ir Ir Ir Ir Ir Ir Ir Ir Ir Ir Ir Ir Ir Ir Ir Ir Ir Ir Ir Ir Ir Ir Ir Ir Ir Ir Ir Ir Ir Ir Ir Ir Ir Ir Ir Ir Ir Ir Ir Ir Ir Ir Ir Ir Ir Ir Ir Ir Ir Ir Ir Ir Ir Ir Th", "lowest_form_A": [[0.68, 2.23, 0.0], [2.04, 0.2, 1.29], [2.04, 0.2, 24.47], [2.04, 6.74, 0.0], [3.4, 4.71, 1.29], [3.4, 4.71, 24.47], [3.4, 2.23, 0.0], [4.76, 0.2, 1.29], [4.76, 0.2, 24.47], [4.76, 6.74, 0.0], [6.12, 4.71, 1.29], [6.12, 4.71, 24.47], [6.12, 2.23, 0.0], [7.48, 0.2, 1.29], [7.48, 0.2, 24.47], [7.48, 6.74, 0.0], [8.84, 4.71, 1.29], [8.84, 4.71, 24.47], [8.84, 2.23, 0.0], [10.2, 0.2, 1.29], [10.2, 0.2, 24.47], [2.04, 2.67, 2.34], [0.68, 0.62, 3.56], [3.39, 3.07, 4.7], [2.04, 1.03, 5.87], [2.04, 3.49, 7.03], [0.69, 1.45, 8.19], [3.38, 3.9, 9.36], [2.04, 1.88, 10.58], [3.58, 2.11, 12.88], [2.04, 1.88, 15.18], [3.38, 3.9, 16.4], [0.69, 1.45, 17.57], [2.04, 3.49, 18.73], [2.04, 1.03, 19.89], [3.4, 3.07, 21.07], [0.68, 0.62, 22.21], [2.04, 2.67, 23.42], [3.4, 7.18, 2.34], [2.04, 5.13, 3.56], [4.76, 7.58, 4.7], [3.4, 5.53, 5.87], [3.4, 7.99, 7.02], [2.04, 5.95, 8.22], [4.76, 8.41, 9.31], [3.38, 6.33, 10.54], [3.43, 8.83, 11.55], [4.73, 6.77, 12.88], [3.43, 8.83, 14.21], [3.38, 6.33, 15.22], [4.76, 8.41, 16.46], [2.04, 5.95, 17.54], [3.4, 7.99, 18.75], [3.4, 5.54, 19.89], [4.76, 7.58, 21.07], [2.04, 5.13, 22.2], [3.4, 7.18, 23.42], [4.76, 2.67, 2.34], [3.4, 0.62, 3.56], [6.11, 3.07, 4.7], [4.75, 1.03, 5.86], [4.76, 3.49, 7.02], [3.39, 1.45, 8.19], [6.12, 3.9, 9.31], [4.75, 1.87, 10.5], [4.78, 4.28, 11.59], [6.18, 2.28, 12.88], [4.79, 4.28, 14.18], [4.75, 1.87, 15.26], [6.12, 3.9, 16.45], [3.39, 1.45, 17.57], [4.76, 3.49, 18.74], [4.75, 1.03, 19.9], [6.11, 3.07, 21.06], [3.4, 0.62, 22.21], [4.76, 2.67, 23.42], [6.12, 7.18, 2.35], [4.76, 5.13, 3.56], [7.49, 7.58, 4.7], [6.12, 5.53, 5.86], [6.12, 7.99, 7.01], [4.76, 5.95, 8.2], [7.48, 8.41, 9.31], [6.11, 6.35, 10.54], [6.1, 8.82, 11.58], [7.42, 6.78, 12.88], [6.1, 8.82, 14.18], [6.11, 6.35, 15.23], [7.47, 8.41, 16.45], [4.76, 5.95, 17.57], [6.12, 7.99, 18.76], [6.12, 5.53, 19.9], [7.49, 7.58, 21.06], [4.76, 5.13, 22.21], [6.12, 7.18, 23.42], [7.48, 2.67, 2.35], [6.12, 0.62, 3.56], [8.84, 3.07, 4.7], [7.48, 1.02, 5.86], [7.48, 3.48, 7.0], [6.12, 1.43, 8.18], [8.84, 3.9, 9.31], [7.48, 1.84, 10.53], [7.5, 4.31, 11.58], [8.86, 2.27, 12.88], [7.5, 4.31, 14.18], [7.49, 1.84, 15.23], [8.84, 3.9, 16.46], [6.12, 1.43, 17.58], [7.48, 3.48, 18.76], [7.48, 1.02, 19.9], [8.84, 3.07, 21.07], [6.12, 0.62, 22.21], [7.48, 2.67, 23.42], [8.84, 7.18, 2.34], [7.48, 5.13, 3.56], [10.2, 7.58, 4.7], [8.84, 5.54, 5.86], [8.84, 8.0, 7.02], [7.48, 5.94, 8.18], [10.22, 8.4, 9.36], [8.84, 6.38, 10.5], [8.81, 8.79, 11.59], [10.02, 6.62, 12.88], [8.81, 8.79, 14.18], [8.84, 6.38, 15.26], [10.22, 8.4, 16.4], [7.48, 5.94, 17.58], [8.84, 8.0, 18.74], [8.84, 5.54, 19.9], [10.2, 7.58, 21.07], [7.48, 5.13, 22.21], [8.84, 7.18, 23.42], [10.2, 2.67, 2.34], [8.84, 0.62, 3.56], [11.56, 3.07, 4.7], [10.2, 1.03, 5.87], [10.2, 3.48, 7.02], [8.84, 1.44, 8.2], [11.56, 3.88, 9.33], [10.21, 1.82, 10.54], [10.16, 4.32, 11.55], [11.56, 2.59, 12.88], [10.17, 4.32, 14.21], [10.21, 1.82, 15.22], [11.56, 3.88, 16.43], [8.84, 1.44, 17.57], [10.2, 3.48, 18.75], [10.2, 1.03, 19.89], [11.56, 3.07, 21.07], [8.84, 0.62, 22.21], [10.2, 2.67, 23.42], [2.04, 4.42, 12.89]], "top_of_the_easiest_route_A": [[0.68, 2.23, 0.0], [2.04, 0.2, 1.29], [2.04, 0.2, 24.47], [2.04, 6.74, 0.0], [3.4, 4.71, 1.29], [3.4, 4.71, 24.47], [3.4, 2.23, 0.0], [4.76, 0.2, 1.29], [4.76, 0.2, 24.47], [4.76, 6.74, 0.0], [6.12, 4.71, 1.29], [6.12, 4.71, 24.47], [6.12, 2.23, 0.0], [7.48, 0.2, 1.29], [7.48, 0.2, 24.47], [7.48, 6.74, 0.0], [8.84, 4.71, 1.29], [8.84, 4.71, 24.47], [8.84, 2.23, 0.0], [10.2, 0.2, 1.29], [10.2, 0.2, 24.47], [2.04, 2.67, 2.34], [0.67, 0.62, 3.56], [3.38, 3.07, 4.69], [2.02, 1.02, 5.86], [2.02, 3.49, 7.04], [0.65, 1.44, 8.17], [3.38, 3.88, 9.33], [2.01, 1.78, 10.51], [3.53, 2.12, 12.89], [2.08, 1.91, 15.17], [3.47, 3.88, 16.58], [0.71, 1.44, 17.57], [2.06, 3.49, 18.76], [2.06, 1.03, 19.91], [3.42, 3.07, 21.09], [0.69, 0.62, 22.21], [2.04, 2.67, 23.42], [3.4, 7.18, 2.34], [2.03, 5.13, 3.56], [4.74, 7.58, 4.68], [3.38, 5.53, 5.86], [3.37, 7.98, 7.0], [2.02, 5.93, 8.2], [4.73, 8.42, 9.29], [3.4, 6.37, 10.52], [3.38, 8.81, 11.58], [4.73, 6.77, 12.89], [3.46, 8.83, 14.21], [3.47, 6.45, 15.31], [4.81, 8.44, 16.47], [2.06, 5.96, 17.58], [3.42, 8.0, 18.76], [3.42, 5.54, 19.91], [4.78, 7.58, 21.07], [2.05, 5.13, 22.21], [3.4, 7.18, 23.42], [4.75, 2.67, 2.34], [3.39, 0.62, 3.55], [6.09, 3.07, 4.69], [4.74, 1.02, 5.85], [4.75, 3.48, 6.99], [3.37, 1.44, 8.18], [6.07, 3.9, 9.34], [4.72, 1.86, 10.54], [4.76, 4.29, 11.72], [6.15, 2.29, 12.9], [2.86, 4.3, 14.21], [4.78, 1.89, 15.25], [6.13, 3.91, 16.44], [3.43, 1.45, 17.61], [4.8, 3.49, 18.78], [4.78, 1.03, 19.91], [6.14, 3.07, 21.09], [3.41, 0.62, 22.21], [4.77, 2.67, 23.43], [6.12, 7.18, 2.34], [4.75, 5.13, 3.55], [7.46, 7.58, 4.69], [6.1, 5.53, 5.85], [6.08, 7.99, 6.99], [4.73, 5.94, 8.19], [7.42, 8.39, 9.29], [6.08, 6.34, 10.55], [6.03, 8.8, 11.59], [7.41, 6.74, 12.91], [6.13, 8.83, 14.18], [6.12, 6.34, 15.23], [7.5, 8.41, 16.45], [4.8, 5.97, 17.58], [6.15, 8.0, 18.76], [6.14, 5.54, 19.91], [7.51, 7.59, 21.06], [4.77, 5.13, 22.21], [6.13, 7.18, 23.42], [7.47, 2.67, 2.35], [6.1, 0.62, 3.55], [8.82, 3.07, 4.69], [7.46, 1.02, 5.85], [7.44, 3.48, 7.02], [6.09, 1.43, 8.18], [8.78, 3.92, 9.3], [7.42, 1.84, 10.53], [7.46, 4.29, 11.62], [8.86, 2.25, 12.9], [7.47, 4.31, 14.2], [7.48, 1.86, 15.22], [8.87, 3.88, 16.44], [6.15, 1.46, 17.6], [7.5, 3.49, 18.76], [7.5, 1.03, 19.91], [8.85, 3.08, 21.06], [6.13, 0.62, 22.21], [7.49, 2.67, 23.43], [8.83, 7.18, 2.34], [7.47, 5.13, 3.55], [10.18, 7.58, 4.69], [8.82, 5.53, 5.86], [8.79, 7.98, 6.98], [7.44, 5.94, 8.18], [10.15, 8.39, 9.3], [8.81, 6.34, 10.51], [8.66, 8.78, 11.58], [10.02, 6.58, 12.89], [8.84, 8.8, 14.16], [8.86, 6.37, 15.25], [10.26, 8.41, 16.41], [7.51, 5.94, 17.58], [8.87, 8.0, 18.74], [8.86, 5.54, 19.9], [10.22, 7.59, 21.07], [7.49, 5.14, 22.21], [8.84, 7.18, 23.43], [10.19, 2.67, 2.34], [8.82, 0.62, 3.55], [11.54, 3.07, 4.69], [10.18, 1.02, 5.86], [10.16, 3.48, 7.0], [8.8, 1.43, 8.18], [11.52, 3.85, 9.3], [10.12, 1.88, 10.46], [10.15, 4.28, 11.57], [11.58, 2.44, 12.92], [10.21, 4.31, 14.21], [10.24, 1.8, 15.22], [11.59, 3.91, 16.45], [8.86, 1.43, 17.56], [10.22, 3.49, 18.75], [10.21, 1.03, 19.9], [11.57, 3.08, 21.08], [8.85, 0.62, 22.21], [10.2, 2.67, 23.42], [1.87, 4.32, 11.89]]}, "run_times": ["search for forms and paths on the learned potential PET-MAD, 13 runs (107 to 154 atoms): 2 to 3,549 s each on 8 vCPUs (AMD EPYC, Intel Xeon).", "search for forms and paths on the learned potential PET-MAD, 2 runs (153 to 155 atoms): 2,343 to 6,861 s each on 16 vCPUs (AMD EPYC).", "r²SCAN relaxations of forms, paths and saddles in the DFT code, 25 runs (153 to 154 atoms): 331 to 2,297 s each on 16 vCPUs (AMD EPYC, Intel Xeon).", "r²SCAN single point, with a search for lower electronic states, in the DFT code, 10 runs (153 to 154 atoms): 73 to 94 s each on one H100.", "PBEsol stresses of the perfect crystal, for its lattice, in the DFT code (1 atoms): 5 s on 16 vCPUs (AMD EPYC).", "PBEsol single point, with a search for lower electronic states, in the DFT code, 4 runs (153 to 154 atoms): 29 to 34 s each on one H100.", "RPBE stresses of the perfect crystal, for its lattice, in the DFT code (1 atoms): 5 s on 16 vCPUs (AMD EPYC).", "RPBE single point, with a search for lower electronic states, in the DFT code, 4 runs (153 to 154 atoms): 28 to 33 s each on one H100.", "r²SCAN single point, with a search for lower electronic states, in the DFT code, 2 runs (108 to 154 atoms): 49 to 67 s each on one H200.", "PBEsol single point, with a search for lower electronic states, in the DFT code (154 atoms): 23 s on one H200.", "RPBE single point, with a search for lower electronic states, in the DFT code (154 atoms): 34 s on one H200.", "r²SCAN relaxations of forms, paths and saddles in the DFT code, 5 runs (107 to 108 atoms): 714 to 2,849 s each on 8 vCPUs (Intel Xeon).", "r²SCAN single point, with a search for lower electronic states, in the DFT code, 5 runs (107 to 108 atoms): 349 to 756 s each on 16 vCPUs (AMD EPYC, Intel Xeon, Intel Xeon 6975P-C).", "PBEsol single point, with a search for lower electronic states, in the DFT code, 4 runs (107 to 108 atoms): 213 to 287 s each on 8 vCPUs (AMD EPYC, AMD EPYC 9755).", "RPBE single point, with a search for lower electronic states, in the DFT code, 4 runs (107 to 108 atoms): 240 to 926 s each on 8 vCPUs (AMD EPYC, AMD EPYC 9755, Intel Xeon)."]}